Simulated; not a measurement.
{"material": "I4/mmm NbPd₃(001) on Cmcm AgCuS(010)", "family": "metals on semiconductors and insulators", "design": {"substrate": "AgCuS", "film": "NbPd3", "fit": 1}, "method": "One abrupt interface between two stoichiometric slabs in vacuum, at 0 K, with the film strained to the substrate. Each crystal was relaxed beforehand in r²SCAN+rVV10 in VASP. The learned potential PET-MAD ranked its faces and endings, and with D3 chose the arrangement, and but for a ferromagnet set the film's thinning and inner displacements and each slab's far face, which DFT holds as they are. r²SCAN+rVV10 in our DFT code (PAW, 480 eV, dipole correction) relaxed up to 6 Å on each side of the interface, and the same atoms of each slab alone, for up to three pairs of endings. The values are those of the pair with the highest work of separation less what its two cuts cost in the potential. Band edges are those of the unstrained bulk crystals in HSE06, plus any spin–orbit shift from r²SCAN in VASP, lined up by the atoms' potentials in each slab's middle, and followed to the interface along any field there.", "check_against_measurements": {"summary": "The barriers were compared with published measurements on 249 pairs, whatever face was measured and with a pair's two barriers related by its measured gap, and were 0.45 eV off for electrons and 0.53 for holes (root mean square), with the largest misses on wide gaps. Their differences between two substrates under one metal beat predicting none, though for electrons only narrowly without the gaps of over 5 eV, but those between two metals on one substrate didn't: they were 0.44 eV off against 0.38, though 70% of those measured at 0.2 eV or more had the right sign. The works were compared with those of 62 pairs, mostly from liquid drops on ceramics or glass and then raised by 28% (the median by which the solid metals' calculated surface energies exceed their liquids' measured surface tensions), and were 0.76 J/m² too high on average, most of all on nitrides, SiC and diamond, and their differences were worse than predicting none (1.04 against 0.54 J/m²). The dipole is unchecked. Where two metals' barriers were calculated to differ by 0.65 eV or more, the measured difference was typically a third of that, so a ranking of metals is the calculation's, and may not hold in real contacts. The 25 electron barriers that were calculated at 0.6 eV or less, with 1.5 eV or more for holes, were 0.5 eV too low on average. About a fifth of the library was added after this comparison: most of its magnets, ordered alloys and semimetals, every crystal of over 24 atoms, and those with Pr, Nd or a noble gas. Eleven electron barriers with those metals, seven of them Cr's, were then 0.77 eV off, or 0.43 without Cr on BN, which was 2.2 eV too low. Three more were stopped unfinished.", "properties": {"electron barrier": {"bar": "missed, with an error in a change of substrate of 0.63 eV, against a bar of 0.40 and 1.31 for predicting no change", "least_change_taken_as_resolved": "0.65 eV"}, "hole barrier": {"bar": "missed, with an error in a change of substrate of 0.80 eV, against a bar of 0.40 and 1.71 for predicting no change", "least_change_taken_as_resolved": "0.8 eV"}}, "failed": {"a barrier's change between two metals on one substrate": "an error of 0.44 eV, against a bar of 0.40 and 0.38 for predicting no change", "work of separation": "an error in a change of 1.04 J/m², against a bar of 0.45 and 0.54 for predicting no change"}}, "warnings": ["Nothing tests whether the two crystals would react, or whether this interface could be grown. Other faces, endings or oxygen contents can give very different values."], "caution": "Some of these results are doubtful; see the notes after them.", "substrate": {"formula": "AgCuS", "space_group": "Cmcm", "lattice_lengths_A": [3.934, 6.718, 8.112], "face": "(010)", "cells_in_the_ending": 1, "outer_planes_before_relaxing": "S, Ag₂Cu at 1.3 Å, Cu at 1.6 Å, S at 2.7 Å", "hse06_gap_eV": 1.13, "spin_orbit_coupling_included": true, "bare_ionisation_energy_eV": 5.7, "bare_electron_affinity_eV": 4.57}, "film": {"formula": "NbPd3", "space_group": "I4/mmm", "lattice_lengths_A": [3.896, 3.896, 7.995], "face": "(001)", "cells_in_the_ending": 1, "outer_planes_before_relaxing": "NbPd, Pd₂ at 2.0 Å", "bare_work_function_eV": 4.77}, "fit": "2 cells of NbPd₃(001) on 1 of AgCuS(010), with [100] along [100], in 31.9 Å² and 66 atoms; the film is strained by +4.1% and +1.0% in the plane and −2.5% along its normal", "values": {"electron_barrier_eV": 0.05, "hole_barrier_eV": 1.08, "work_of_separation_J_per_m2": 3.07, "shortest_distance_across_A": 2.38, "interface_dipole_eV": 0.15}, "standard_errors": {"electron_barrier_eV": 0.2, "hole_barrier_eV": 0.2}, "definitions": {"electron_barrier_eV": "The substrate's conduction edge less the Fermi level.", "hole_barrier_eV": "The Fermi level less the substrate's valence edge.", "work_of_separation_J_per_m2": "The energy to part the interface into two relaxed slabs, with the film still strained.", "shortest_distance_across_A": "The shortest distance between an atom of the substrate and one of the film.", "interface_dipole_eV": "How far joining raises the film's levels against the substrate's, from where a common vacuum level puts them.", "standard_errors": "Rough allowances for tied endings, a field in a slab or charge in r²SCAN's bands. They aren't statistical, and leave out the method's own error."}, "search": ["the learned potential PET-MAD, with D3's dispersion, relaxed 32 placings of 2 pairs of endings, and has a work of separation of 3.22 J/m² for this one", "AgCuS ends, before relaxing and in one cell of its face, in S, Ag₂Cu at 1.3 Å, Cu at 1.6 Å, S at 2.7 Å", "NbPd₃ ends, before relaxing and in one cell of its face, in NbPd, Pd₂ at 2.0 Å"], "other_endings": ["in the same DFT with NbPd₃ ending in Pd₂, NbPd at 2.0 Å, which ranks 1.10 J/m² behind: electron barrier 0.48 eV, hole barrier 0.65 eV, dipole −0.66 eV and work of separation 1.97 J/m²"], "bonding": "shortest distance across 2.38 Å (Nb–S, the film's atom first); contacts within 1.17 times their covalent radii and 0.7 Å of both atoms' shortest: Nb–S 6.3 per nm² at 2.38–2.85 Å, Pd–S 6.3 per nm² at 2.41–2.43 Å, Pd–Cu 12.5 per nm² at 2.63–2.78 Å, Pd–Ag 6.3 per nm² at 2.75–2.80 Å, Nb–Cu 12.5 per nm² at 2.80–2.86 Å, Nb–Ag 6.3 per nm² at 2.87–3.01 Å", "structure": {"cell_A": [[3.934, 0.0, 0.0], [0.0, 8.112, 0.0], [0.0, 0.0, 48.0]], "symbols": "S Cu Ag Ag Cu S S Cu Ag Ag Cu S S Cu Ag Ag Cu S S Cu Ag Ag Cu S S Cu Ag Ag Cu S S Cu Ag Ag Cu S S Cu Ag Ag Cu S Pd Pd Nb Pd Pd Pd Nb Pd Pd Pd Nb Pd Pd Pd Nb Pd Pd Pd Nb Pd Pd Pd Nb Pd", "substrate_atoms": 42, "positions_from_the_learned_potential_A": [[0.01, 6.08, 7.33], [1.98, 6.08, 8.39], [0.01, 4.11, 8.75], [0.01, 8.04, 8.76], [1.97, 2.01, 9.28], [0.0, 2.03, 10.04], [1.97, 6.08, 10.73], [0.01, 6.08, 11.81], [1.97, 4.08, 12.13], [1.97, 8.08, 12.15], [3.93, 2.02, 12.36], [1.97, 2.03, 13.45], [3.93, 6.08, 14.09], [1.97, 6.08, 15.17], [0.0, 4.06, 15.45], [0.0, 0.0, 15.45], [1.97, 2.03, 15.73], [0.0, 2.03, 16.81], [1.97, 6.08, 17.45], [0.0, 6.08, 18.53], [1.97, 4.06, 18.81], [1.97, 0.0, 18.81], [0.0, 2.03, 19.09], [1.97, 2.03, 20.17], [0.0, 6.08, 20.81], [1.97, 6.08, 21.89], [0.0, 4.06, 22.17], [0.0, 0.0, 22.17], [1.97, 2.03, 22.45], [0.0, 2.03, 23.53], [1.97, 6.08, 24.17], [0.01, 6.03, 25.26], [2.17, 3.71, 24.7], [1.9, 7.93, 25.87], [0.19, 2.03, 25.83], [2.14, 2.02, 26.94], [3.68, 6.33, 27.56], [1.83, 6.4, 29.06], [1.32, 4.41, 27.23], [3.86, 0.24, 29.02], [1.89, 2.05, 29.23], [3.82, 3.59, 29.5], [1.88, 6.13, 40.67], [3.84, 4.1, 40.67], [3.85, 6.14, 38.88], [1.87, 4.1, 38.86], [3.84, 4.1, 36.89], [1.88, 6.13, 36.9], [1.87, 4.12, 34.96], [3.84, 6.12, 34.97], [1.87, 6.15, 32.99], [3.84, 4.14, 32.99], [3.83, 6.19, 31.06], [1.86, 4.38, 30.81], [1.88, 2.07, 40.67], [3.84, 0.05, 40.67], [3.85, 2.08, 38.88], [1.87, 0.04, 38.86], [3.84, 0.04, 36.89], [1.88, 2.07, 36.9], [1.87, 0.04, 34.97], [3.84, 2.08, 34.95], [1.88, 2.1, 33.02], [3.84, 8.11, 33.04], [3.85, 2.04, 31.24], [1.88, 0.1, 31.0]], "relaxed_positions_A": [[0.01, 6.08, 7.33], [1.98, 6.08, 8.39], [0.01, 4.11, 8.75], [0.01, 8.04, 8.76], [1.97, 2.01, 9.28], [0.0, 2.03, 10.04], [1.97, 6.08, 10.73], [0.01, 6.08, 11.81], [1.97, 4.08, 12.13], [1.97, 8.08, 12.15], [3.93, 2.02, 12.36], [1.97, 2.03, 13.45], [3.93, 6.08, 14.09], [1.97, 6.08, 15.17], [0.0, 4.06, 15.45], [0.0, 0.0, 15.45], [1.97, 2.03, 15.73], [0.0, 2.03, 16.81], [1.97, 6.08, 17.45], [0.0, 6.08, 18.53], [1.97, 4.06, 18.81], [1.97, 0.0, 18.81], [0.0, 2.03, 19.09], [1.97, 2.03, 20.17], [0.0, 6.08, 20.81], [1.97, 6.08, 21.89], [0.0, 4.06, 22.17], [0.0, 0.0, 22.17], [1.97, 2.03, 22.45], [0.0, 2.03, 23.53], [1.97, 6.08, 24.17], [0.02, 6.03, 25.28], [2.24, 3.75, 24.8], [1.84, 7.85, 26.06], [0.25, 2.0, 25.82], [2.19, 2.05, 26.9], [3.64, 6.34, 27.54], [1.86, 6.36, 29.1], [1.1, 4.3, 27.27], [3.9, 0.24, 29.04], [1.93, 2.05, 29.22], [3.81, 3.73, 29.6], [1.88, 6.13, 40.69], [3.84, 4.1, 40.69], [3.85, 6.13, 38.91], [1.87, 4.1, 38.88], [3.84, 4.1, 36.91], [1.88, 6.13, 36.92], [1.88, 4.1, 35.01], [3.84, 6.11, 34.99], [1.87, 6.15, 33.02], [3.84, 4.14, 33.02], [3.83, 6.15, 31.1], [1.86, 4.26, 30.9], [1.88, 2.07, 40.69], [3.84, 0.04, 40.69], [3.85, 2.08, 38.91], [1.87, 0.04, 38.88], [3.84, 0.04, 36.91], [1.88, 2.07, 36.92], [1.88, 0.04, 35.02], [3.85, 2.08, 34.97], [1.88, 2.06, 33.04], [3.85, 8.1, 33.05], [3.86, 2.04, 31.27], [1.9, 0.09, 30.98]], "largest_force_eV_per_A": 0.064}, "notes_on_the_results": {"known_limit": "The crystals have begun to react or mix, which the values include, where atoms have lost at least half of their shortest bonds to their own crystal and are bonded to the other: 1 Ag of AgCuS (from S to Pd). Against measurements of liquid metals on crystals with a gap, this method's works of separation did worse than predicting no change. They are those of ideal, clean faces, and can be many times the measured ones, above all on diamond, SiC and nitrides. Where a line on other endings gives only their values, their warnings weren't printed. Such an ending may have a field, charge in its bands, next to no gap or rearranged atoms, as about half of those in a test of junctions did.", "warnings": ["The Fermi level has reached r²SCAN's own conduction band, whose carriers hold it back, so the barriers are less sure. The edges are read just behind the relaxed atoms.", "The interface has rearranged, moving an atom of Ag in AgCuS by 2.0 Å. The work includes that, and another search could end elsewhere."]}, "run_times": ["structure search with the learned potential PET-MAD and D3 (66 atoms): 226 s on 16 vCPUs (AMD EPYC).", "r²SCAN+rVV10 potentials and edges of a bulk crystal in our DFT code (6 atoms): 9 s on 16 vCPUs (AMD EPYC).", "HSE06 band edges of a bulk crystal in our DFT code (6 atoms): 13 s on 16 vCPUs (AMD EPYC).", "r²SCAN+rVV10 relaxation of a slab in our DFT code, 5 runs (24 to 66 atoms): 22 to 785 s each on 16 vCPUs (AMD EPYC).", "r²SCAN+rVV10 single point of a slab in our DFT code, 5 runs (24 to 66 atoms): 13 to 145 s each on 16 vCPUs (AMD EPYC, Intel Xeon)."]}